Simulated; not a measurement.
{"series": "Adsorption of compounds of Zr on bare β-Si₃N₄(0001)", "what_changes": "the ligands", "about": "These values are gathered from the members' own records, and the series may have further members that aren't given here. A pair of members is compared in the methods that have both. The methods disagree on it if two put it in opposite orders, each by more than any stated margin, and it's otherwise too close to tell if one is within that margin. Signs are counted likewise. A percentage is null where the mean size is within the margin. Agreement between methods doesn't show that they're right.", "quantities": [{"quantity": "adsorption energy, in eV", "methods_and_checks": ["Plane-wave PAW DFT, with one adsorbate in a periodic slab's cell. A learned potential proposed the poses, r²SCAN+rVV10 relaxed the best, and the other functionals took its lowest structure, which they relaxed again on metals and left as it was elsewhere, so another form may be lower in them. Each value is for the lowest structure found in which the adsorbate stays whole, counted from the clean slab and the free adsorbate, and is negative for binding. A member that reacted in every start, or in effect in its lowest structure, is missing. Reactions weren't searched for and no barrier was calculated, so a member with no remark on a lower product may be only metastable too. Members can also differ in their cell, as each one's coverage shows, and unlike surfaces in their slab's thickness and in how fully they're ended."], "members": [{"member": "ZrCl4", "note": "0.7 per nm²; Zr bonded to the surface's N at 2.25 Å; counted from a metastable form of the clean slab; its class is unchecked against measurements", "r²SCAN+rVV10": -5.88, "rev-vdW-DF2": -5.32, "RPBE-D3": -4.89, "HSE06-D3": -6.43, "ωB97M-V": -6.2}, {"member": "Zr(NMe2)4", "note": "0.7 per nm²; Zr bonded to the surface's N at 2.35 Å, with 1 Zr–N bond much stretched; counted from a metastable form of the clean slab; its class is unchecked against measurements; its own record has a doubt", "r²SCAN+rVV10": -8.83, "rev-vdW-DF2": -8.01, "RPBE-D3": -7.56, "HSE06-D3": -9.22, "ωB97M-V": -9.43}, {"member": "ZrCp(NMe2)3", "note": "0.7 per nm²; Zr bonded to the surface's N at 2.31 Å, with 4 Zr–C and 1 Zr–N bonds much stretched; counted from a metastable form of the clean slab; its class is unchecked against measurements; its own record has a doubt", "r²SCAN+rVV10": -7.69, "rev-vdW-DF2": -6.99, "RPBE-D3": -6.73, "HSE06-D3": -8.21, "ωB97M-V": -8.2}, {"member": "Zr(NEtMe)4", "note": "0.7 per nm²; Zr bonded to the surface's N at 2.34 Å, with 2 Zr–N bonds much stretched; counted from a metastable form of the clean slab; its class is unchecked against measurements; its own record has a doubt", "r²SCAN+rVV10": -8.33, "rev-vdW-DF2": -7.55, "RPBE-D3": -7.12, "HSE06-D3": -8.78, "ωB97M-V": -8.95}], "agreement": {"margin": 0.05, "all methods": {"on_each_member's_sign": {"agree": 4, "disagree": 0}, "on_each_pair's_order": {"agree": 6, "disagree": 0}}, "rev-vdW-DF2 against r²SCAN+rVV10": {"on_each_member's_sign": {"agree": 4, "disagree": 0}, "on_each_pair's_order": {"agree": 6, "disagree": 0}, "mean_difference": 0.715, "mean_absolute_difference_as_percent_of_the_mean_size": 9.3, "mean_absolute_difference_in_changes_between_members_as_percent_of_their_mean_size": 9.1}, "RPBE-D3 against r²SCAN+rVV10": {"on_each_member's_sign": {"agree": 4, "disagree": 0}, "on_each_pair's_order": {"agree": 6, "disagree": 0}, "mean_difference": 1.11, "mean_absolute_difference_as_percent_of_the_mean_size": 14.4, "mean_absolute_difference_in_changes_between_members_as_percent_of_their_mean_size": 12.1}, "HSE06-D3 against r²SCAN+rVV10": {"on_each_member's_sign": {"agree": 4, "disagree": 0}, "on_each_pair's_order": {"agree": 6, "disagree": 0}, "mean_difference": -0.478, "mean_absolute_difference_as_percent_of_the_mean_size": 6.2, "mean_absolute_difference_in_changes_between_members_as_percent_of_their_mean_size": 5.8}, "ωB97M-V against r²SCAN+rVV10": {"on_each_member's_sign": {"agree": 4, "disagree": 0}, "on_each_pair's_order": {"agree": 6, "disagree": 0}, "mean_difference": -0.512, "mean_absolute_difference_as_percent_of_the_mean_size": 6.7, "mean_absolute_difference_in_changes_between_members_as_percent_of_their_mean_size": 10.4}}}]}